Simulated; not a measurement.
{"property": "local vibrational modes of a defect", "host": "3C-SiC", "formula": "SiC", "defect": "C on a site of Si paired with N on a site of C", "symbol": "C_Si–N_C", "charge": "+1", "space_group_of_the_host": "F-43m", "series": ["Local modes of C on a site of Si paired with another defect, in 3C-SiC", "Local modes of C_Si–N_C in 3C-SiC, by charge", "Local modes of C_Si–N_C(+1) across hosts"], "method": "Every value is calculated by DFT, and not measured, in the plane-wave PAW program VASP 6.6.1, and is in the meta-GGA r²SCAN unless it's under another method's name. The cell has 90 sites, on the lattice of r²SCAN in our DFT code, with one mean-value k-point, a cutoff of 500 eV and the PAW files C_GW_new, N_GW_new and Si. Its charge has a uniform background, and its forces no correction for that. Each run began with a rough one in PBEsol, from neutral atoms, whose mismatch in charge can set off a BRMIX warning there. The form and spin that it starts from were the lowest at this charge in HSE06, in a search of many sites, shapes and spins in our DFT code, on an earlier build, in which this charge is stable for some Fermi levels. That leaves out states whose carrier spreads into the host's bands. Such a search misses a lower form in about 4% of cases. r²SCAN relaxed that start, and moved each light atom (C#1 and N#2) by ±0.02 Å along three axes. The other force constants began as the perfect supercell's in r²SCAN, with guessed springs for new bonds. Those that a local mode needs were then calculated, by further moves along it, until at least 95% of it lay along calculated moves. That analysis is by our own code. To compare methods, the screened hybrid HSE06 and the GGAs PBEsol and RPBE were each set to relax the defect in that cell, and to move it there along the highest of those modes, up to three (only the highest of a degenerate set), allowing for a small change in their shape. All keep that one lattice. Each method's own would change its values. There is no dispersion term, spin–orbit coupling, temperature or zero-point expansion of the lattice.", "lab_check": "For modes of heavier atoms, r²SCAN passed a check against 45 measured lines in semiconductors, with none in an oxide. It found no mode for one. Its harmonic values of the rest were 2.0% off on average and 9% at worst, and its changes between defects in one host were 8% off, with the right sign in 269 of the 270 that were over 3%. HSE06 was about 2% off, and PBEsol and RPBE 3 to 4% too low. Over both H and heavier atoms, 45 isotope shifts were 4.6% off. Most of the measured lines were read in abstracts, reviews and tables, and no mode in a gap of the host's bands was among them.", "known_error": "In 95 defects in oxides, nitrides and other crystals with wide gaps, a cell of about twice this size changed local modes by 0.5% on average and 2.6% at most, but for one that relaxed otherwise. A 2×2×2 k-mesh changed those of about 120 defects by 0.2% on average and 3% at most. Harder PAW files at 950 eV changed 115 defects' modes by 0.5% on average and 7% at most. Moving every atom changed three defects' by at most 0.2%. A mode near a band's edge can count as local in one cell and not in another, and one can be missed if it's weakly localised, above all in a gap, or if it lies mostly on a displaced neighbour. Under 1,000 cm⁻¹ HSE06's values, which come from its forces, are now and then rough. ", "definitions": "A local mode here lies outside the perfect crystal's phonon bands (over 1% above their top, or in a gap and 2.5% clear of them), and has at least 30% of its kinetic energy on the light atoms and their neighbours. The defect's other atoms may have modes of their own, which are given apart, and only where they were calculated and lie over 2% above the bands. The point group is that of the atoms within about 3 Å of the defect, to 0.05 Å. Modes that it makes degenerate are given as one, at their mean, since the cell's shape and its k-points can split them, and can lower the point group too. Wavenumbers are harmonic unless they're called anharmonic, and are for each element's commonest isotope. Whether a mode shows in infrared absorption or Raman scattering isn't calculated. A light atom's force constants and own wavenumbers are with every other atom held, along its three principal axes, and aren't lines of a spectrum. Its quartiles are those of the wavenumbers among which its kinetic energy along that axis is shared once all atoms move. Inside the host's bands these are rough, since they rest mostly on the perfect crystal's force constants, and are no sharp lines. A small v is a vacancy.", "structure_in_r²SCAN": {"shape": "One C lies 0.46 Å from a 4-fold site of Si, with 3 C at 1.53 to 1.54 Å. One N lies on a 4-fold site of C, with 3 Si at 1.79 Å. Those two atoms are 2.59 Å apart.", "point_group": "C3v", "atoms_Å": {"C#1": "0.000 0.000 0.000", "N#2": "1.496 -1.490 -1.491", "C#3": "1.161 0.711 0.709", "C#4": "-0.711 -1.161 0.712", "C#5": "-0.714 0.715 -1.160", "Si#6": "0.322 -2.443 -2.443", "Si#7": "2.447 -0.315 -2.445", "Si#8": "2.448 -2.445 -0.317"}, "largest_force_left_eV/Å": 0.002}, "electrons_in_r²SCAN": {"net_spin_μB": 0, "least_gap_within_one_spin_at_the_k_point_eV": 2.08, "energies_of_other_net_spins_above_it_unrelaxed_eV": {"2 μB": 2.0}}, "top_of_the_host's_phonon_bands_in_r²SCAN": "965 cm⁻¹, from the force constants of a perfect cell of 216 sites. Those lack the long-range field of the longest longitudinal optical waves, which may lie higher, or in a gap. Without that field a gap among the optical bands can also close, and a mode in it then isn't listed.", "local_modes": [{"r²SCAN_wavenumber_cm⁻¹": 993, "degeneracy": 2, "split_in_this_cell_into_cm⁻¹": [996, 990], "lies": "3% above the host's phonon bands, but so near them that the longest longitudinal optical waves, which the cell lacks, may reach it", "shares_of_its_kinetic_energy": {"C#1": 0.49, "C#3": 0.11, "C#4": 0.1, "C#5": 0.1}, "isotopes_in_r²SCAN": [{"change": "¹³C in place of ¹²C at C#1", "no_value": "It then mixes with other modes, or no longer counts as local."}], "by_method_cm⁻¹": {"r²SCAN": 996, "HSE06": 1028, "PBEsol": 1011, "RPBE": 1000}, "methods'_range_as_%_of_their_mean": 3.2}], "light_atoms_in_r²SCAN": [{"atom": "C#1", "neighbours_Å": {"C#3": 1.534, "C#4": 1.536, "C#5": 1.538}, "principal_axes": [{"axis": "0.81 0.49 0.32", "force_constant_eV/Å²": 29.8, "own_wavenumber_cm⁻¹": 821, "quartiles_cm⁻¹": [570, 1000, 1000]}, {"axis": "-0.10 0.66 -0.75", "force_constant_eV/Å²": 29.3, "own_wavenumber_cm⁻¹": 814, "quartiles_cm⁻¹": [570, 920, 990]}, {"axis": "0.58 -0.57 -0.58", "force_constant_eV/Å²": 17.7, "own_wavenumber_cm⁻¹": 634, "quartiles_cm⁻¹": [530, 580, 770]}]}, {"atom": "N#2", "neighbours_Å": {"Si#6": 1.786, "Si#7": 1.787, "Si#8": 1.788}, "principal_axes": [{"axis": "0.79 0.56 0.24", "force_constant_eV/Å²": 27.3, "own_wavenumber_cm⁻¹": 729, "quartiles_cm⁻¹": [750, 760, 800]}, {"axis": "-0.18 0.60 -0.78", "force_constant_eV/Å²": 27.1, "own_wavenumber_cm⁻¹": 725, "quartiles_cm⁻¹": [750, 760, 800]}, {"axis": "0.58 -0.58 -0.58", "force_constant_eV/Å²": 11.7, "own_wavenumber_cm⁻¹": 476, "quartiles_cm⁻¹": [380, 480, 520]}]}], "bonds_by_method_Å": {"mean from C#1 to C#3, C#4 and C#5": {"r²SCAN": 1.536, "HSE06": 1.529, "PBEsol": 1.528, "RPBE": 1.535}, "mean from N#2 to Si#6, Si#7 and Si#8": {"r²SCAN": 1.787, "HSE06": 1.785, "PBEsol": 1.792, "RPBE": 1.795}}, "host_crystal": {"primitive_cell_Å": ["2.1783 -2.1783 0.0000", "-2.1783 0.0000 -2.1783", "2.1783 2.1783 0.0000"], "supercell_matrices": {"90 sites": [[1, 2, 4], [-1, 3, 1], [-4, -3, -2]]}}, "run_times": ["r²SCAN relaxation, force constants and local modes, in VASP, in the small cell (90 atoms): 2,289 s on 16 vCPUs (AMD EPYC).", "HSE06 relaxation and displacements, in VASP, in the small cell (90 atoms): 993 s on 16 vCPUs (AMD EPYC).", "PBEsol relaxation and displacements, in VASP, in the small cell (90 atoms): 153 s on 16 vCPUs (AMD EPYC).", "RPBE relaxation and displacements, in VASP, in the small cell (90 atoms): 183 s on 16 vCPUs (AMD EPYC).", "r²SCAN single point at another spin, in VASP, in the small cell (90 atoms): 162 s on 16 vCPUs (Intel Xeon)."]}